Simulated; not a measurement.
{"formula": "Fr2SbF8", "space_group": "C2/m", "property": "band gap", "method": {"name": "HSE06, without phonons or spin–orbit coupling, but for the values that name the coupling", "program": "dft", "known_error": "We have no test on such magnets, and in our tests on 44 magnetic insulators of 3d metals HSE06 missed the measured gap by 0.7 eV on average."}, "notes": ["That is with the moments along c, and is only an estimate, since a magnet's band edges may be other states in the two methods.", "Coordinates of k are in the reciprocal axes of the conventional cell.", "The remaining notes are on the crystal's structure and ground state.", "Nearly all the compounds of Fr from which the hull is built are copies of like elements' compounds, so a missing competing phase is likelier than usual.", "r²SCAN can choose the wrong magnetic order, or give one to a crystal that really has none."], "caution": "The crystal's structure or ground state is in some doubt; see the notes after the results.", "values": {"band_gap_eV": 4.22, "gap_type": "direct", "valence_top_at": "zone-boundary point k = (0.5, 0.5, 0)", "conduction_bottom_at": "zone-boundary point k = (0.5, 0.5, 0)", "least_direct_gap_eV": 4.22, "band_gap_with_spin_orbit_eV": 4.2, "sizes_of_the_largest_moments_within_atomic_spheres_μB": {"F": 0.48}}, "structure": {"cell": {"a": 12.534, "b": 8.82, "c": 5.33, "beta": 112.41}, "sites": [["Fr", "4i", 0.3247, 0, 0.7117], ["Sb", "2a", 0, 0, 0], ["F", "4i", 0.0887, 0, 0.7827], ["F", "4i", 0.4403, 0, 0.3136], ["F", "8j", 0.0994, 0.1515, 0.2222]], "relaxed_in": "r²SCAN", "starting_structure": "a guess, made by putting other elements into another crystal's structure, with its cell estimated from like compounds, by learned potentials and a fit to DFT's volumes"}, "ground_state": {"method": "r²SCAN", "program": "dft", "energy_above_hull_meV_per_atom": 45, "band_gap_eV": 2.43, "band_gap_with_spin_orbit_eV": 2.41, "magnetic_order": "ferromagnetic", "kind_of_order_is_decided_in_this_method": false}, "notes_on_the_results": {"notes": ["Both edges belong to the minority spin.", "The conduction bands are as low at the zone-boundary point k = (1, 0, 0), to within 0.01 eV.", "The gap with spin–orbit coupling is HSE06's, less the 0.02 eV that the coupling takes from the gap in r²SCAN on this structure.", "The remaining notes are on the crystal's structure and ground state.", "The magnetic order is undecided, since the lowest states are too close to rank with confidence."]}, "run_times": {"this_property": ["HSE06 single point with band energies (11 atoms, 36 k-points, bands at 6 k-points, spin-polarised): 25 s on 32 vCPUs (Intel Xeon)."]}}